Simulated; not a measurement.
{"material": "Pnnm FeSe₂(101) on Im-3 IrAs₃(100)", "family": "junctions of semiconductors and insulators", "design": {"substrate": "IrAs3", "film": "FeSe2", "fit": 1}, "method": "One abrupt interface between two stoichiometric slabs in vacuum, at 0 K, with the film strained to the substrate. Indices are on the axes of each space group's standard setting. Each crystal was relaxed beforehand in r²SCAN+rVV10 in VASP. The learned potential PET-MAD ranked its faces and endings, and with D3 chose the arrangement, and but for magnetic metals and some other magnets set the film's thinning and inner displacements and each slab's far face, which DFT holds as they are. r²SCAN+rVV10 in our DFT code (PAW, 480 eV, dipole correction) relaxed up to 6 Å on each side of the interface, and the same atoms of each slab alone, for up to three pairs of endings. The values are those of the pair with the highest work of separation less the cost of its two cuts, which is the potential's less what the bare slabs gain in DFT. Band edges are those of the unstrained bulk crystals in HSE06, plus any spin–orbit shift, lined up by the atoms' potentials in each slab's middle, and followed to the interface along any field there. The spin–orbit shifts of IrAs₃ and FeSe₂ are from r²SCAN in VASP.", "check_against_measurements": {"summary": "The valence offsets were compared with published measurements on 103 pairs, whatever face was measured, and the conduction offsets on 40, many of them derived from measured gaps. They were 0.91 and 0.93 eV off (root mean square). Half of the valence offsets were within 0.38 eV, but 19 missed by over 1 eV, and the worst by 3.9 eV. Sorted afterwards, those with a face that is said to be made neutral by a partly filled plane, or with a warning of a field, did no better than predicting no change, and those with a gap of over 6 eV were about 1.2 eV off. The work and the dipole are unchecked. About a fifth of the library was added after this comparison: most of its magnets, ordered alloys and semimetals, every crystal of over 24 atoms, and those with Pr, Nd or a noble gas.", "properties": {"valence offset": {"bar": "missed, with a mean error in a change of 0.92 eV, against a bar of 0.35 and 1.76 for predicting no change", "least_change_taken_as_resolved": "0.95 eV"}, "conduction offset": {"bar": "missed, with a mean error in a change of 0.70 eV, against a bar of 0.35 and 1.42 for predicting no change", "least_change_taken_as_resolved": "0.95 eV"}}}, "warnings": ["Nothing tests how far the two crystals would react in time, or whether this interface could be grown. Other faces, endings or oxygen contents can give very different values."], "caution": "Some of these results are doubtful; see the notes after them.", "substrate": {"formula": "IrAs3", "space_group": "Im-3", "lattice_lengths_A": [8.492, 8.492, 8.492], "face": "(100)", "cells_in_the_ending": 1, "outer_planes_before_relaxing": "As₂, As₄ at 1.3 Å, Ir₄ at 2.1 Å, As₄ at 3.0 Å (the cut goes through a plane of As₄, and leaves it partly filled, with As₂)", "on_the_relaxed_bare_face": "each element's outermost atom lies at a depth of 0.0 Å for As and 1.6 Å for Ir", "hse06_gap_eV": 0.73, "r2scan_rvv10_gap_without_spin_orbit_coupling_eV": 0.4, "spin_orbit_coupling_included": true, "bare_ionisation_energy_eV": 4.76, "bare_electron_affinity_eV": 4.03}, "film": {"formula": "FeSe2", "space_group": "Pnnm", "lattice_lengths_A": [4.77, 5.745, 3.572], "face": "(101)", "cells_in_the_ending": 1, "outer_planes_before_relaxing": "Se₂, Fe₂ at 0.6 Å, Se₂ at 1.2 Å, Se₂ at 2.9 Å", "on_the_relaxed_bare_face": "each element's outermost atom lies at a depth of 0.0 Å for Se and 0.7 Å for Fe", "note": "The lattice lengths are the unstrained crystal's, and the bare levels the strained film's.", "hse06_gap_eV": 1.55, "r2scan_rvv10_gap_without_spin_orbit_coupling_eV": 0.79, "spin_orbit_coupling_included": true, "bare_ionisation_energy_eV": 5.49, "bare_electron_affinity_eV": 3.94}, "fit": "2 cells of FeSe₂(101) on 1 of IrAs₃(100), with [11-1] along [001], in 72.1 Å² and 192 atoms; the film is strained by +4.5% and +0.8% in the plane and −0.8% along its normal", "values": {"valence_offset_eV": -1.03, "conduction_offset_eV": -0.2, "work_of_separation_J_per_m2": 1.28, "shortest_distance_across_A": 2.31, "interface_dipole_eV": -0.29, "alignment": "staggered (type II), with the lower conduction edge in FeSe₂ and the higher valence edge in IrAs₃"}, "standard_errors": {}, "definitions": {"valence_offset_eV": "The film's valence edge less the substrate's.", "conduction_offset_eV": "The film's conduction edge less the substrate's.", "work_of_separation_J_per_m2": "The energy to part the interface into two relaxed slabs, with the film still strained.", "shortest_distance_across_A": "The shortest distance between an atom of the substrate and one of the film.", "interface_dipole_eV": "How far joining raises the film's levels against the substrate's, from where a common vacuum level puts them."}, "search": ["the learned potential PET-MAD, with D3's dispersion, relaxed 32 placings, and has a work of separation of 1.34 J/m² for this one", "IrAs₃ ends, before relaxing and in one cell of its face, in As₂, As₄ at 1.3 Å, Ir₄ at 2.1 Å, As₄ at 3.0 Å (the cut goes through a plane of As₄, and leaves it partly filled, with As₂)", "FeSe₂ ends, before relaxing and in one cell of its face, in Se₂, Fe₂ at 0.6 Å, Se₂ at 1.2 Å, Se₂ at 2.9 Å"], "other_endings": [], "bonding": "shortest distance across 2.31 Å (Fe–As, the film's atom first); contacts within 1.17 times their covalent radii and 0.7 Å of both atoms' shortest: Fe–As 5.5 per nm² at 2.31–2.50 Å, Se–As 2.8 per nm² at 2.48–2.69 Å, Se–Ir 1.4 per nm² at 2.83 Å", "structure": {"cell_A": [[8.492, 0.0, 0.0], [0.0, 8.492, 0.0], [0.0, 0.0, 60.48]], "symbols": "As As As As As As Ir Ir Ir Ir As As As As As As As As As As As As Ir Ir Ir Ir As As As As As As As As As As As As Ir Ir Ir Ir As As As As As As As As As As As As Ir Ir Ir Ir As As As As As As As As As As As As Ir Ir Ir Ir As As As As As As As As As As As As Ir Ir Ir Ir As As As As As As Se Se Fe Fe Se Se Se Se Fe Fe Se Se Se Se Fe Fe Se Se Se Se Fe Fe Se Se Se Se Fe Fe Se Se Se Se Fe Fe Se Se Se Se Fe Fe Se Se Se Se Fe Fe Se Se Se Se Fe Fe Se Se Se Se Fe Fe Se Se Se Se Fe Fe Se Se Se Se Fe Fe Se Se Se Se Fe Fe Se Se Se Se Fe Fe Se Se Se Se Fe Fe Se Se Se Se Fe Fe Se Se", "substrate_atoms": 96, "positions_from_the_learned_potential_A": [[7.37, 2.92, 6.58], [1.12, 2.93, 6.58], [3.05, 8.48, 7.93], [5.44, 8.48, 7.93], [4.24, 5.4, 8.23], [4.24, 3.11, 8.32], [2.17, 6.41, 8.82], [6.36, 2.11, 8.72], [6.32, 6.41, 8.82], [2.13, 2.11, 8.72], [8.49, 7.28, 9.53], [8.49, 1.24, 9.53], [1.26, 4.26, 9.54], [7.23, 4.26, 9.54], [3.0, 7.23, 10.86], [5.48, 1.28, 10.85], [5.49, 7.22, 10.86], [3.01, 1.28, 10.85], [7.21, 4.24, 12.03], [1.28, 4.24, 12.03], [0.0, 1.23, 12.12], [0.0, 7.26, 12.12], [6.37, 2.12, 12.95], [2.12, 6.37, 12.95], [2.12, 2.12, 12.95], [6.37, 6.37, 12.95], [4.25, 3.01, 13.78], [4.25, 5.48, 13.78], [5.54, 0.0, 13.84], [2.95, 0.0, 13.84], [7.26, 2.95, 15.07], [1.23, 5.54, 15.07], [1.23, 2.95, 15.07], [7.26, 5.54, 15.07], [2.95, 0.0, 16.3], [5.54, 0.0, 16.3], [4.25, 5.48, 16.36], [4.25, 3.01, 16.36], [2.12, 6.37, 17.19], [6.37, 2.12, 17.19], [6.37, 6.37, 17.19], [2.12, 2.12, 17.19], [0.0, 7.26, 18.02], [0.0, 1.23, 18.02], [1.29, 4.25, 18.08], [7.2, 4.25, 18.08], [3.01, 7.2, 19.32], [5.48, 1.29, 19.32], [5.48, 7.2, 19.32], [3.01, 1.29, 19.32], [7.2, 4.25, 20.55], [1.29, 4.25, 20.55], [0.0, 1.23, 20.61], [0.0, 7.26, 20.61], [6.37, 2.12, 21.44], [2.12, 6.37, 21.44], [2.12, 2.12, 21.44], [6.37, 6.37, 21.44], [4.25, 3.01, 22.27], [4.25, 5.48, 22.27], [5.54, 0.0, 22.33], [2.95, 8.49, 22.33], [7.26, 2.95, 23.56], [1.23, 5.54, 23.56], [1.23, 2.95, 23.56], [7.26, 5.54, 23.56], [2.95, 0.0, 24.79], [5.54, 0.0, 24.79], [4.25, 5.48, 24.85], [4.25, 3.01, 24.85], [2.12, 6.37, 25.68], [6.37, 2.12, 25.68], [6.37, 6.37, 25.68], [2.12, 2.12, 25.68], [0.0, 7.27, 26.53], [8.49, 1.23, 26.55], [1.32, 4.24, 26.54], [7.25, 4.24, 26.44], [3.01, 7.22, 27.81], [5.47, 1.3, 27.84], [5.48, 7.23, 27.8], [2.98, 1.29, 27.86], [7.22, 4.23, 28.85], [1.27, 4.15, 29.0], [8.45, 1.19, 29.16], [8.47, 7.24, 29.1], [6.35, 2.18, 29.88], [2.1, 6.32, 29.87], [2.07, 2.02, 29.99], [6.36, 6.3, 29.81], [4.2, 3.01, 30.57], [4.24, 5.5, 30.49], [5.63, 0.02, 31.03], [2.89, 8.39, 31.11], [1.02, 5.23, 31.72], [7.13, 4.32, 31.46], [6.21, 3.0, 53.9], [0.82, 4.14, 53.9], [8.3, 2.14, 53.21], [4.2, 1.98, 53.21], [6.24, 5.3, 52.86], [3.11, 4.17, 52.86], [4.74, 1.55, 51.09], [7.86, 2.67, 51.09], [6.89, 0.58, 50.55], [6.89, 4.83, 50.55], [4.79, 3.84, 49.95], [5.91, 6.97, 49.95], [7.45, 4.28, 48.31], [6.35, 1.14, 48.31], [1.11, 3.28, 47.71], [5.36, 3.29, 47.72], [7.51, 6.54, 47.12], [4.36, 5.43, 47.12], [5.93, 2.76, 45.48], [0.58, 3.86, 45.47], [8.08, 1.76, 44.88], [8.08, 6.01, 44.88], [5.98, 5.01, 44.28], [2.83, 3.91, 44.28], [0.16, 5.48, 42.64], [7.54, 2.33, 42.64], [6.55, 0.23, 42.04], [6.55, 4.49, 42.04], [4.45, 3.49, 41.44], [5.56, 6.63, 41.44], [7.12, 3.96, 39.8], [6.02, 0.81, 39.8], [0.78, 2.96, 39.2], [5.03, 2.96, 39.2], [7.18, 6.21, 38.61], [4.03, 5.1, 38.6], [5.6, 2.4, 36.95], [0.24, 3.5, 36.97], [7.74, 1.42, 36.29], [7.75, 5.67, 36.43], [5.63, 4.66, 35.83], [6.74, 7.81, 35.73], [8.29, 5.09, 34.3], [7.19, 1.95, 33.99], [6.17, 8.29, 33.41], [6.21, 4.18, 33.6], [4.13, 3.25, 33.03], [5.16, 6.2, 33.04], [1.96, 7.24, 53.9], [5.06, 8.39, 53.9], [4.05, 6.38, 53.21], [8.45, 6.23, 53.21], [1.99, 1.05, 52.86], [7.36, 8.42, 52.86], [0.49, 5.8, 51.09], [3.62, 6.92, 51.09], [2.65, 4.82, 50.55], [2.65, 0.58, 50.55], [0.54, 8.09, 49.95], [1.66, 2.72, 49.95], [3.21, 0.04, 48.31], [2.1, 5.39, 48.31], [5.35, 7.53, 47.71], [1.11, 7.54, 47.72], [3.26, 2.29, 47.12], [0.11, 1.19, 47.12], [1.68, 7.01, 45.48], [4.82, 8.11, 45.47], [3.83, 6.01, 44.88], [3.83, 1.76, 44.88], [1.73, 0.76, 44.28], [7.08, 8.15, 44.28], [4.4, 1.23, 42.64], [3.3, 6.58, 42.64], [2.3, 4.48, 42.04], [2.3, 0.24, 42.04], [0.21, 7.73, 41.44], [1.31, 2.38, 41.44], [2.88, 8.2, 39.8], [1.77, 5.06, 39.8], [5.03, 7.2, 39.2], [0.78, 7.21, 39.2], [2.93, 1.96, 38.61], [8.28, 0.86, 38.6], [1.35, 6.68, 36.96], [4.49, 7.77, 36.95], [3.48, 5.67, 36.38], [3.51, 1.42, 36.34], [1.4, 0.45, 35.69], [2.5, 3.55, 35.78], [4.1, 0.85, 34.06], [2.93, 6.27, 34.14], [1.94, 4.18, 33.56], [2.03, 8.42, 33.43], [8.46, 7.37, 32.94], [1.16, 2.06, 32.62]], "relaxed_positions_A": [[7.37, 2.92, 6.58], [1.12, 2.93, 6.58], [3.05, 8.48, 7.93], [5.44, 8.48, 7.93], [4.24, 5.4, 8.23], [4.24, 3.11, 8.32], [2.17, 6.41, 8.82], [6.36, 2.11, 8.72], [6.32, 6.41, 8.82], [2.13, 2.11, 8.72], [8.49, 7.28, 9.53], [8.49, 1.24, 9.53], [1.26, 4.26, 9.54], [7.23, 4.26, 9.54], [3.0, 7.23, 10.86], [5.48, 1.28, 10.85], [5.49, 7.22, 10.86], [3.01, 1.28, 10.85], [7.21, 4.24, 12.03], [1.28, 4.24, 12.03], [0.0, 1.23, 12.12], [0.0, 7.26, 12.12], [6.37, 2.12, 12.95], [2.12, 6.37, 12.95], [2.12, 2.12, 12.95], [6.37, 6.37, 12.95], [4.25, 3.01, 13.78], [4.25, 5.48, 13.78], [5.54, 0.0, 13.84], [2.95, 0.0, 13.84], [7.26, 2.95, 15.07], [1.23, 5.54, 15.07], [1.23, 2.95, 15.07], [7.26, 5.54, 15.07], [2.95, 0.0, 16.3], [5.54, 0.0, 16.3], [4.25, 5.48, 16.36], [4.25, 3.01, 16.36], [2.12, 6.37, 17.19], [6.37, 2.12, 17.19], [6.37, 6.37, 17.19], [2.12, 2.12, 17.19], [0.0, 7.26, 18.02], [0.0, 1.23, 18.02], [1.29, 4.25, 18.08], [7.2, 4.25, 18.08], [3.01, 7.2, 19.32], [5.48, 1.29, 19.32], [5.48, 7.2, 19.32], [3.01, 1.29, 19.32], [7.2, 4.25, 20.55], [1.29, 4.25, 20.55], [0.0, 1.23, 20.61], [0.0, 7.26, 20.61], [6.37, 2.12, 21.44], [2.12, 6.37, 21.44], [2.12, 2.12, 21.44], [6.37, 6.37, 21.44], [4.25, 3.01, 22.27], [4.25, 5.48, 22.27], [5.54, 0.0, 22.33], [2.95, 8.49, 22.33], [7.26, 2.95, 23.56], [1.23, 5.54, 23.56], [1.23, 2.95, 23.56], [7.26, 5.54, 23.56], [2.95, 0.0, 24.79], [5.54, 0.0, 24.79], [4.25, 5.48, 24.85], [4.25, 3.01, 24.85], [2.12, 6.37, 25.68], [6.37, 2.12, 25.68], [6.37, 6.37, 25.68], [2.12, 2.12, 25.68], [-0.0, 7.26, 26.52], [8.49, 1.22, 26.54], [1.31, 4.24, 26.56], [7.23, 4.24, 26.48], [3.01, 7.22, 27.82], [5.47, 1.29, 27.84], [5.48, 7.23, 27.8], [2.98, 1.29, 27.86], [7.2, 4.21, 28.89], [1.25, 4.15, 29.03], [8.46, 1.18, 29.14], [8.48, 7.22, 29.08], [6.35, 2.16, 29.89], [2.11, 6.31, 29.88], [2.08, 2.01, 29.99], [6.36, 6.29, 29.81], [4.21, 2.98, 30.6], [4.26, 5.49, 30.51], [5.66, 0.01, 31.06], [2.89, 8.39, 31.12], [1.03, 5.23, 31.74], [7.16, 4.34, 31.48], [6.2, 3.0, 53.94], [0.81, 4.14, 53.94], [8.29, 2.14, 53.24], [4.2, 1.98, 53.24], [6.23, 5.3, 52.9], [3.11, 4.17, 52.9], [4.73, 1.55, 51.12], [7.86, 2.67, 51.12], [6.89, 0.58, 50.58], [6.89, 4.83, 50.58], [4.78, 3.84, 49.98], [5.9, 6.97, 49.98], [7.45, 4.28, 48.35], [6.34, 1.14, 48.34], [1.1, 3.28, 47.75], [5.35, 3.29, 47.75], [7.5, 6.54, 47.15], [4.35, 5.43, 47.15], [5.92, 2.76, 45.51], [0.57, 3.86, 45.51], [8.07, 1.76, 44.91], [8.07, 6.01, 44.91], [5.97, 5.01, 44.31], [2.83, 3.91, 44.31], [0.15, 5.48, 42.67], [7.54, 2.34, 42.67], [6.54, 0.23, 42.07], [6.55, 4.49, 42.07], [4.45, 3.49, 41.48], [5.55, 6.63, 41.47], [7.12, 3.96, 39.83], [6.01, 0.81, 39.83], [0.77, 2.96, 39.23], [5.02, 2.96, 39.24], [7.17, 6.21, 38.64], [4.02, 5.1, 38.63], [5.6, 2.41, 36.98], [0.24, 3.51, 37.0], [7.76, 1.42, 36.32], [7.75, 5.67, 36.46], [5.64, 4.67, 35.86], [6.76, 7.82, 35.76], [8.3, 5.12, 34.33], [7.21, 1.97, 34.01], [6.2, 8.31, 33.42], [6.25, 4.21, 33.64], [4.14, 3.27, 33.06], [5.17, 6.2, 33.05], [1.96, 7.24, 53.94], [5.06, 8.39, 53.94], [4.05, 6.38, 53.24], [8.45, 6.23, 53.24], [1.99, 1.05, 52.9], [7.35, 8.42, 52.9], [0.49, 5.8, 51.12], [3.61, 6.92, 51.12], [2.64, 4.83, 50.58], [2.64, 0.58, 50.58], [0.53, 8.09, 49.98], [1.66, 2.72, 49.98], [3.2, 0.04, 48.35], [2.1, 5.39, 48.34], [5.35, 7.53, 47.75], [1.1, 7.54, 47.75], [3.25, 2.29, 47.15], [0.11, 1.19, 47.15], [1.68, 7.01, 45.51], [4.82, 8.11, 45.51], [3.82, 6.01, 44.91], [3.82, 1.76, 44.91], [1.73, 0.76, 44.31], [7.08, 8.15, 44.31], [4.4, 1.23, 42.67], [3.29, 6.58, 42.67], [2.3, 4.48, 42.07], [2.3, 0.24, 42.07], [0.2, 7.73, 41.48], [1.3, 2.38, 41.47], [2.87, 8.2, 39.83], [1.77, 5.06, 39.83], [5.02, 7.2, 39.23], [0.77, 7.21, 39.24], [2.92, 1.96, 38.64], [8.27, 0.86, 38.63], [1.35, 6.69, 37.0], [4.5, 7.77, 36.98], [3.49, 5.68, 36.42], [3.51, 1.43, 36.37], [1.41, 0.46, 35.73], [2.51, 3.57, 35.82], [4.1, 0.87, 34.1], [2.95, 6.28, 34.19], [1.95, 4.2, 33.59], [2.04, 8.46, 33.46], [8.46, 7.38, 32.98], [1.16, 2.08, 32.67]], "largest_force_eV_per_A": 0.016}, "notes_on_the_results": {"warnings": ["Alone, the slab of IrAs₃ has states deep in its gap, as a face that isn't fully reconstructed does. Its bare levels, the dipole and the work may therefore be far from a real surface's, and so may the line-up where the crystals hardly bond.", "The joined cell has rearranged, moving an atom of As in IrAs₃ by 1.3 Å, and another search could end elsewhere.", "Alone, the slab of IrAs₃ has rearranged, moving an atom of As by 1.4 Å. Its bare levels are that slab's, and the work is measured against it.", "The comparison with measurements had no search of the whole zone, and took every spin–orbit shift from r²SCAN, so it doesn't test how the edges of FeSe₂ are found here."]}, "run_times": ["structure search with the learned potential PET-MAD and D3 (192 atoms): 535 s on 16 vCPUs (AMD EPYC).", "r²SCAN+rVV10 potentials and edges of a bulk crystal in our DFT code, 2 runs (6 to 16 atoms): 6 to 7 s each on 16 vCPUs (AMD EPYC).", "HSE06 band edges of a bulk crystal in our DFT code, 2 runs (6 to 16 atoms): 12 to 31 s each on 16 vCPUs (AMD EPYC).", "r²SCAN+rVV10 relaxation of a slab in our DFT code, 3 runs (96 to 192 atoms): 158 to 1,052 s each on 16 vCPUs (AMD EPYC).", "r²SCAN+rVV10 single point of a slab in our DFT code (192 atoms): 505 s on 60 vCPUs (AMD EPYC).", "r²SCAN+rVV10 single point of a slab in our DFT code, 2 runs (96 atoms): 174 to 260 s each on 16 vCPUs (AMD EPYC).", "HSE06 band edges of IrAs₃, at listed points and over the zone, in our DFT code (16 atoms): 15 s on 16 vCPUs (AMD EPYC).", "HSE06 band edges of FeSe₂, at listed points and over the zone, in our DFT code (6 atoms): 11 s on 16 vCPUs (AMD EPYC)."]}